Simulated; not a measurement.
{"material": "P6₃mc CdSe(10-10) on R-3m LaCuO₂(01-12)", "family": "junctions of semiconductors and insulators", "design": {"substrate": "LaCuO2", "film": "CdSe", "fit": 1}, "method": "One abrupt interface between two stoichiometric slabs in vacuum, at 0 K, with the film strained to the substrate. Each crystal was relaxed beforehand in r²SCAN+rVV10 in VASP. The learned potential PET-MAD ranked its faces and endings, and with D3 chose the arrangement, and but for a ferromagnet set the film's thinning and inner displacements and each slab's far face, which DFT holds as they are. r²SCAN+rVV10 in our DFT code (PAW, 480 eV, dipole correction) relaxed up to 6 Å on each side of the interface, and the same atoms of each slab alone, for up to three pairs of endings. The values are those of the pair with the highest work of separation less what its two cuts cost in the potential. Band edges are those of the unstrained bulk crystals in HSE06, plus any spin–orbit shift from r²SCAN in VASP, lined up by the atoms' potentials in each slab's middle, and followed to the interface along any field there.", "check_against_measurements": {"summary": "The valence offsets were compared with published measurements on 103 pairs, whatever face was measured, and the conduction offsets on 40, many of them derived from measured gaps. They were 0.91 and 0.93 eV off (root mean square). Half of the valence offsets were within 0.38 eV, but 19 missed by over 1 eV, and the worst by 3.9 eV. Sorted afterwards, those with a face that is said to be made neutral by a partly filled plane, or with a warning of a field, did no better than predicting no change, and those with a gap of over 6 eV were about 1.2 eV off. The work and the dipole are unchecked. About a fifth of the library was added after this comparison: most of its magnets, ordered alloys and semimetals, every crystal of over 24 atoms, and those with Pr, Nd or a noble gas.", "properties": {"valence offset": {"bar": "missed, with a mean error in a change of 0.92 eV, against a bar of 0.35 and 1.76 for predicting no change", "least_change_taken_as_resolved": "0.95 eV"}, "conduction offset": {"bar": "missed, with a mean error in a change of 0.70 eV, against a bar of 0.35 and 1.42 for predicting no change", "least_change_taken_as_resolved": "0.95 eV"}}}, "known_limit": "Our DFT code often warns that a k-mesh, which is shifted off Γ, lacks the crystal's symmetry. For 107 bulk crystals with that warning, the HSE06 gaps were within 0.1 eV of VASP's. Its effect on the slabs is untested.", "warnings": ["Nothing tests whether the two crystals would react, or whether this interface could be grown. Other faces, endings or oxygen contents can give very different values."], "substrate": {"formula": "LaCuO2", "space_group": "R-3m", "lattice_lengths_A": [3.832, 3.832, 16.906], "face": "(01-12)", "cells_in_the_ending": 1, "outer_planes_before_relaxing": "O, LaCu at 0.7 Å, O at 1.3 Å", "hse06_gap_eV": 3.82, "spin_orbit_coupling_included": true, "bare_ionisation_energy_eV": 5.32, "bare_electron_affinity_eV": 1.51}, "film": {"formula": "CdSe", "space_group": "P6_3mc", "lattice_lengths_A": [4.328, 4.328, 7.049], "face": "(10-10)", "cells_in_the_ending": 1, "outer_planes_before_relaxing": "CdSe, CdSe at 1.2 Å", "hse06_gap_eV": 1.46, "spin_orbit_coupling_included": true, "bare_ionisation_energy_eV": 6.23, "bare_electron_affinity_eV": 4.77}, "fit": "3 cells of CdSe(10-10) on 4 of LaCuO₂(01-12), with [0001] along [20-2-1], in 92.8 Å² and 168 atoms; the film is strained by +4.9% and −3.3% in the plane and −0.6% along its normal", "values": {"valence_offset_eV": 0.28, "conduction_offset_eV": -2.08, "work_of_separation_J_per_m2": 0.66, "shortest_distance_across_A": 2.22, "interface_dipole_eV": 1.19, "alignment": "straddling (type I), with the lower conduction edge in CdSe and the higher valence edge in CdSe"}, "standard_errors": {}, "definitions": {"valence_offset_eV": "The film's valence edge less the substrate's.", "conduction_offset_eV": "The film's conduction edge less the substrate's.", "work_of_separation_J_per_m2": "The energy to part the interface into two relaxed slabs, with the film still strained.", "shortest_distance_across_A": "The shortest distance between an atom of the substrate and one of the film.", "interface_dipole_eV": "How far joining raises the film's levels against the substrate's, from where a common vacuum level puts them."}, "search": ["the learned potential PET-MAD, with D3's dispersion, relaxed 32 placings, and has a work of separation of 0.70 J/m² for this one", "LaCuO₂ ends, before relaxing and in one cell of its face, in O, LaCu at 0.7 Å, O at 1.3 Å", "CdSe ends, before relaxing and in one cell of its face, in CdSe, CdSe at 1.2 Å"], "other_endings": [], "bonding": "shortest distance across 2.22 Å (Cd–O, the film's atom first); contacts within 1.17 times their covalent radii and 0.7 Å of both atoms' shortest: Cd–O 2.2 per nm² at 2.22–2.27 Å, Cd–Cu 1.1 per nm² at 2.72 Å, Se–La 3.2 per nm² at 3.13–3.52 Å", "structure": {"cell_A": [[3.832, 6.054, 0.0], [-11.496, 6.054, 0.0], [0.0, 0.0, 51.84]], "symbols": "O La Cu O O La Cu O O La Cu O O La Cu O O La Cu O O La Cu O O La Cu O O La Cu O O La Cu O O La Cu O O La Cu O O La Cu O O La Cu O O La Cu O O La Cu O O La Cu O O La Cu O O La Cu O O La Cu O O La Cu O O La Cu O O La Cu O O La Cu O O La Cu O Cd Se Cd Se Cd Se Cd Se Cd Se Cd Se Cd Se Cd Se Cd Se Cd Se Cd Se Cd Se Cd Se Cd Se Cd Se Cd Se Cd Se Cd Se Cd Se Cd Se Cd Se Cd Se Cd Se Cd Se Cd Se Cd Se Cd Se Cd Se Cd Se Cd Se Cd Se Cd Se Cd Se Cd Se Cd Se Cd Se", "substrate_atoms": 96, "positions_from_the_learned_potential_A": [[-7.66, 10.7, 6.69], [-9.58, 5.85, 7.18], [-7.66, 9.02, 7.27], [-3.83, 7.3, 7.77], [-9.57, 5.86, 9.52], [-7.66, 7.24, 10.17], [-5.74, 10.24, 10.19], [-5.75, 8.56, 10.84], [-7.66, 7.12, 12.6], [-5.75, 8.47, 13.26], [-7.66, 11.5, 13.26], [-3.83, 9.82, 13.92], [-5.75, 8.33, 15.69], [-7.66, 9.68, 16.35], [-5.75, 6.66, 16.35], [-5.75, 11.03, 17.01], [-7.68, 9.57, 18.76], [-5.75, 10.91, 19.42], [-7.65, 7.88, 19.39], [-3.88, 6.21, 20.22], [-5.74, 10.78, 21.78], [-7.67, 6.19, 22.45], [-5.71, 9.08, 22.35], [-5.68, 7.45, 23.14], [-7.66, 4.65, 6.69], [-5.74, 5.85, 7.18], [-3.83, 9.02, 7.27], [0.01, 7.3, 7.77], [-5.74, 5.86, 9.52], [-3.83, 7.24, 10.17], [-5.74, 4.19, 10.19], [-1.92, 8.56, 10.84], [-3.83, 7.12, 12.6], [-1.92, 8.47, 13.26], [-7.66, 5.44, 13.26], [-3.83, 3.77, 13.92], [-1.92, 8.33, 15.69], [-3.83, 9.68, 16.35], [-1.92, 6.66, 16.35], [-5.75, 4.98, 17.01], [-3.83, 9.51, 18.77], [-5.76, 4.82, 19.46], [-3.86, 7.87, 19.53], [-0.0, 6.26, 20.09], [-5.79, 4.67, 21.85], [-3.87, 5.92, 22.61], [-2.05, 9.02, 22.45], [-2.06, 7.33, 23.15], [0.0, 4.65, 6.69], [1.92, 5.85, 7.18], [0.01, 2.96, 7.27], [-7.66, 7.3, 7.77], [1.92, 5.86, 9.52], [0.0, 1.18, 10.17], [1.92, 4.19, 10.19], [-9.58, 8.56, 10.84], [0.0, 1.06, 12.6], [-9.58, 8.47, 13.26], [0.0, 5.44, 13.26], [-7.66, 9.82, 13.92], [-9.58, 8.33, 15.69], [-0.0, 3.63, 16.35], [-9.58, 6.66, 16.35], [1.92, 4.98, 17.01], [-0.02, 3.56, 18.77], [1.91, 4.88, 19.44], [-0.01, 1.87, 19.39], [-7.64, 6.2, 20.04], [1.89, 4.8, 21.86], [0.03, 0.17, 22.42], [1.93, 3.08, 22.32], [-9.52, 7.43, 22.78], [-3.83, 4.65, 6.69], [-1.91, 5.85, 7.18], [-3.83, 2.96, 7.27], [0.01, 1.24, 7.77], [-1.91, 5.86, 9.52], [0.0, 7.24, 10.17], [-1.91, 4.19, 10.19], [-1.92, 2.51, 10.84], [0.0, 7.12, 12.6], [-1.92, 2.42, 13.26], [-3.83, 5.44, 13.26], [-0.0, 3.77, 13.92], [-1.92, 2.28, 15.69], [-3.83, 3.63, 16.35], [1.92, 6.66, 16.35], [-1.92, 4.98, 17.01], [-3.81, 3.55, 18.76], [-1.92, 4.95, 19.43], [0.03, 7.93, 19.43], [0.02, 0.17, 20.0], [-1.87, 4.87, 21.82], [0.03, 6.23, 22.46], [-1.86, 3.11, 22.16], [-1.91, 1.38, 22.49], [-7.18, 6.15, 44.32], [-5.88, 8.16, 45.15], [-7.48, 9.77, 43.82], [-9.73, 5.97, 43.71], [-5.49, 4.74, 41.2], [-4.01, 6.96, 41.28], [-5.5, 8.74, 40.03], [-7.86, 4.91, 40.01], [-7.42, 5.71, 37.53], [-5.94, 7.94, 37.54], [-7.42, 9.75, 36.3], [-9.77, 5.92, 36.29], [-5.5, 4.71, 33.8], [-4.02, 6.93, 33.81], [-5.5, 8.74, 32.58], [-7.86, 4.91, 32.56], [-7.42, 5.71, 30.08], [-5.94, 7.94, 30.09], [-7.41, 9.71, 28.86], [-9.78, 5.88, 28.92], [-5.48, 4.67, 26.4], [-4.04, 6.96, 26.44], [-5.53, 8.66, 25.08], [-7.85, 4.79, 25.2], [-3.35, 4.13, 44.32], [-2.05, 6.14, 45.15], [-3.64, 7.75, 43.82], [-5.9, 3.95, 43.71], [-1.66, 2.72, 41.2], [-0.17, 4.94, 41.28], [-1.67, 6.72, 40.03], [-4.02, 2.89, 40.01], [-3.59, 3.7, 37.53], [-2.11, 5.92, 37.54], [-3.59, 7.73, 36.3], [-5.94, 3.9, 36.29], [-1.67, 2.69, 33.8], [-0.19, 4.91, 33.81], [-1.67, 6.72, 32.58], [-4.02, 2.89, 32.56], [-3.59, 3.7, 30.08], [-2.11, 5.92, 30.09], [-3.59, 7.77, 28.93], [-5.92, 3.9, 28.86], [-1.7, 2.87, 26.4], [-0.31, 5.18, 26.2], [-1.71, 7.44, 25.37], [-3.81, 3.29, 24.9], [0.48, 2.12, 44.32], [1.78, 4.12, 45.15], [0.19, 5.73, 43.82], [-2.07, 1.93, 43.71], [-9.32, 6.76, 41.2], [-7.84, 8.97, 41.28], [2.16, 4.7, 40.03], [-0.19, 0.88, 40.01], [0.24, 1.68, 37.53], [1.72, 3.9, 37.54], [0.25, 5.71, 36.3], [-2.11, 1.89, 36.29], [-9.34, 6.72, 33.8], [-7.86, 8.95, 33.81], [2.16, 4.7, 32.58], [-0.19, 0.88, 32.56], [0.24, 1.68, 30.08], [1.72, 3.9, 30.09], [0.23, 5.74, 28.85], [-2.11, 1.91, 28.83], [-9.33, 6.57, 26.43], [-7.86, 8.83, 26.37], [2.25, 4.89, 25.91], [-0.2, 0.93, 25.41]], "relaxed_positions_A": [[-7.66, 10.7, 6.69], [-9.58, 5.85, 7.18], [-7.66, 9.02, 7.27], [-3.83, 7.3, 7.77], [-9.57, 5.86, 9.52], [-7.66, 7.24, 10.17], [-5.74, 10.24, 10.19], [-5.75, 8.56, 10.84], [-7.66, 7.12, 12.6], [-5.75, 8.47, 13.26], [-7.66, 11.5, 13.26], [-3.83, 9.82, 13.92], [-5.75, 8.33, 15.69], [-7.66, 9.68, 16.35], [-5.75, 6.66, 16.35], [-5.75, 11.03, 17.01], [-7.67, 9.55, 18.79], [-5.74, 10.9, 19.42], [-7.64, 7.87, 19.43], [-3.9, 6.21, 20.25], [-5.74, 10.76, 21.82], [-7.67, 6.17, 22.46], [-5.71, 9.07, 22.42], [-5.68, 7.43, 23.18], [-7.66, 4.65, 6.69], [-5.74, 5.85, 7.18], [-3.83, 9.02, 7.27], [0.01, 7.3, 7.77], [-5.74, 5.86, 9.52], [-3.83, 7.24, 10.17], [-5.74, 4.19, 10.19], [-1.92, 8.56, 10.84], [-3.83, 7.12, 12.6], [-1.92, 8.47, 13.26], [-7.66, 5.44, 13.26], [-3.83, 3.77, 13.92], [-1.92, 8.33, 15.69], [-3.83, 9.68, 16.35], [-1.92, 6.66, 16.35], [-5.75, 4.98, 17.01], [-3.84, 9.5, 18.8], [-5.76, 4.8, 19.46], [-3.88, 7.87, 19.55], [0.02, 6.26, 20.1], [-5.81, 4.63, 21.88], [-3.86, 5.91, 22.6], [-2.06, 9.0, 22.53], [-2.06, 7.32, 23.22], [0.0, 4.65, 6.69], [1.92, 5.85, 7.18], [0.01, 2.96, 7.27], [-7.66, 7.3, 7.77], [1.92, 5.86, 9.52], [0.0, 1.18, 10.17], [1.92, 4.19, 10.19], [-9.58, 8.56, 10.84], [0.0, 1.06, 12.6], [-9.58, 8.47, 13.26], [0.0, 5.44, 13.26], [-7.66, 9.82, 13.92], [-9.58, 8.33, 15.69], [0.0, 3.63, 16.35], [-9.58, 6.66, 16.35], [1.92, 4.98, 17.01], [-0.03, 3.54, 18.8], [1.92, 4.84, 19.45], [-0.03, 1.86, 19.41], [-7.64, 6.2, 20.07], [1.9, 4.78, 21.92], [0.03, 0.18, 22.42], [1.94, 3.08, 22.43], [-9.51, 7.42, 22.86], [-3.83, 4.65, 6.69], [-1.91, 5.85, 7.18], [-3.83, 2.96, 7.27], [0.01, 1.24, 7.77], [-1.91, 5.86, 9.52], [0.0, 7.24, 10.17], [-1.91, 4.19, 10.19], [-1.92, 2.51, 10.84], [0.0, 7.12, 12.6], [-1.92, 2.42, 13.26], [-3.83, 5.44, 13.26], [0.0, 3.77, 13.92], [-1.92, 2.28, 15.69], [-3.83, 3.63, 16.35], [1.92, 6.66, 16.35], [-1.92, 4.98, 17.01], [-3.8, 3.54, 18.79], [-1.92, 4.95, 19.42], [0.05, 7.93, 19.45], [0.01, 0.17, 20.02], [-1.86, 4.85, 21.83], [0.04, 6.23, 22.45], [-1.86, 3.11, 22.2], [-1.91, 1.39, 22.58], [-7.17, 6.18, 44.36], [-5.87, 8.19, 45.2], [-7.46, 9.8, 43.87], [-9.72, 6.0, 43.76], [-5.48, 4.77, 41.24], [-4.0, 6.99, 41.33], [-5.49, 8.77, 40.07], [-7.85, 4.94, 40.06], [-7.41, 5.74, 37.58], [-5.93, 7.97, 37.59], [-7.41, 9.78, 36.35], [-9.76, 5.95, 36.34], [-5.49, 4.74, 33.85], [-4.01, 6.96, 33.86], [-5.49, 8.77, 32.62], [-7.85, 4.94, 32.61], [-7.41, 5.74, 30.12], [-5.93, 7.97, 30.14], [-7.4, 9.74, 28.89], [-9.77, 5.91, 28.98], [-5.46, 4.68, 26.45], [-4.02, 6.96, 26.5], [-5.49, 8.65, 25.09], [-7.83, 4.79, 25.27], [-3.34, 4.16, 44.36], [-2.04, 6.17, 45.2], [-3.63, 7.78, 43.87], [-5.89, 3.98, 43.76], [-1.65, 2.75, 41.24], [-0.16, 4.97, 41.33], [-1.66, 6.75, 40.07], [-4.01, 2.92, 40.06], [-3.58, 3.73, 37.58], [-2.1, 5.95, 37.59], [-3.58, 7.76, 36.35], [-5.93, 3.93, 36.34], [-1.66, 2.72, 33.85], [-0.18, 4.94, 33.86], [-1.66, 6.75, 32.62], [-4.01, 2.92, 32.61], [-3.58, 3.73, 30.12], [-2.1, 5.95, 30.14], [-3.58, 7.8, 28.96], [-5.91, 3.93, 28.93], [-1.7, 2.84, 26.41], [-0.3, 5.16, 26.26], [-1.69, 7.4, 25.4], [-3.82, 3.29, 24.95], [0.49, 2.14, 44.36], [1.8, 4.15, 45.2], [0.2, 5.76, 43.87], [-2.06, 1.96, 43.76], [-9.31, 6.79, 41.24], [-7.83, 9.0, 41.33], [2.17, 4.73, 40.07], [-0.18, 0.91, 40.06], [0.26, 1.71, 37.58], [1.73, 3.93, 37.59], [0.26, 5.74, 36.35], [-2.1, 1.92, 36.34], [-9.32, 6.75, 33.85], [-7.85, 8.98, 33.86], [2.17, 4.73, 32.62], [-0.18, 0.91, 32.61], [0.26, 1.71, 30.12], [1.73, 3.93, 30.14], [0.24, 5.76, 28.87], [-2.1, 1.94, 28.89], [-9.32, 6.58, 26.45], [-7.83, 8.82, 26.42], [2.24, 4.83, 25.88], [-0.21, 0.89, 25.47]], "largest_force_eV_per_A": 0.069}, "run_times": ["structure search with the learned potential PET-MAD and D3 (168 atoms): 190 s on 16 vCPUs (AMD EPYC).", "r²SCAN+rVV10 potentials and edges of a bulk crystal in our DFT code, 2 runs (4 atoms): 6 to 9 s each on 16 vCPUs (AMD EPYC, Intel Xeon).", "HSE06 band edges of a bulk crystal in our DFT code, 2 runs (4 atoms): 7 to 26 s each on 16 vCPUs (AMD EPYC, Intel Xeon).", "r²SCAN+rVV10 relaxation of a slab in our DFT code, 3 runs (72 to 168 atoms): 46 to 729 s each on 16 vCPUs (AMD EPYC).", "r²SCAN+rVV10 single point of a slab in our DFT code, 3 runs (72 to 168 atoms): 69 to 418 s each on 16 vCPUs (AMD EPYC, Intel Xeon)."]}